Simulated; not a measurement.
{"reaction": "NbHCp2 + N2O → NbH(O)Cp2 + N2", "what": "Oxidation in the gas: N2O gives its O to the metal.", "abbreviations": {"Cp": "cyclopentadienyl, C5H5"}, "about": "One reaction of two uncharged molecules in the gas. The first is a precursor for atomic layer or chemical vapour deposition, a fragment of one or the product of its earlier exchanges, and the other a co-reactant, etchant, by-product or radical that it may meet. Such reactions run where doses overlap, and are only analogues of those on a surface. The reaction was listed by rule, so the same pair may react faster in another way, and its molecules may never have been made. Each is taken as a monomer, though some, such as BH3 and many of Al's, dimerise. Formulas show which atoms are joined, and no multiple bonds.", "method": {"program": "PySCF 2.15.1, in Gaussian basis sets with density fitting. Elements beyond Kr have scalar-relativistic core potentials, and lighter ones no relativity.", "search": "The learned potential OrbMol-v2 searched each molecule's shapes, conformers and spins. It sought the path from random guesses with the bonds half made, and by drawing the free molecules together, and followed each saddle down on both sides. Isomers of one complex are taken to interconvert freely.", "structures": "The lowest few forms of each molecule and the lowest path's saddles were relaxed in ωB97X-D3(BJ), in def2-TZVP with def2-SVP on C and H. So were that path's intermediates, and the reactants' complex and the deepest one where the potential binds them by over 34 kJ/mol, in one whole spin. That functional also gave the harmonic vibrations (by finite differences), the dipoles, the Mayer bond orders and the Hirshfeld charges, whose free atoms are spherical, spin-restricted Hartree–Fock ones.", "energies": "Single points on those structures in def2-TZVPD, with no counterpoise correction. ωB97M-V is the main method, and each molecule has the spin that is lowest in it. Open shells are unrestricted, and so is a singlet saddle, pair's complex or molecule with a partly filled d shell, where ωB97X-D3(BJ) finds that lower. Those states were tested for stability only in that functional, from which the others start. The d⁰ molecules of Cr, Ru and Os were tested too, unless a doubt says otherwise, but are taken as open shells only where all four functionals prefer that by 8 kJ/mol or more, since exact exchange favours it. Other singlet molecules are restricted and untested. r²SCAN has no exact exchange, and usually puts barriers too low. Spin–orbit coupling is left out, but for the levels of free O, OH and halogen atoms, which are from separate first-order PBE0 runs in our DFT code.", "thermal_terms": "Ideal gases at 1 bar, of rigid rotors with unscaled harmonic vibrations, each in one conformer. The entropy of modes under about 100 cm⁻¹ is damped by Grimme's formula. All the methods share these terms.", "rates": "Transition-state theory from the free reactants over each saddle, with Eckart's tunnelling. That is in series with their meeting, as hard spheres 5 Å across, and with the products' parting, by detailed balance with such a meeting (or for a single product, with its falling apart at kT/h). They're forward rates, in the limit of high pressure, with any complex in a steady state. An error of 10 kJ/mol changes one eightfold at 300 °C. The shared entropies' error can be tenfold too, and isn't in the spread."}, "known_errors": ["Against measurements on small molecules, ωB97M-V missed three of our five marks. Its reaction enthalpies are off by 7 kJ/mol on average (8%) in 27 cases with no transition metal, which passed, and by 20 (24%) in 14 with one, which missed. Its 16 rates of abstraction are off threefold on average, which passed. Its 12 other rates are off twentyfold, and their changes between like cases by 106%, which missed. The worst are its only two of transition metals: Ti(NMe2)4 with NH3 is ten million times too slow, for no known reason, and Fe(CO)4 with H2, which changes spin, 20,000 times too fast. Its 20 activation energies are off by 7 kJ/mol (42%), which missed. In that order CCSD(T), which lacks that Ti case, is off by 6%, 16%, elevenfold, eightfold and 21%. Four more cases have no calculated rate. Nearly all the rates are of silanes and germanes, and none is of Mo, W, Ru, Rh or Ir, nor of an exchange between centres, a silylation, an addition to an oxo or a transfer of O.", "In 47 random cases with a rate, most of them small, a separate search from other random starts gave one over ten times higher in 1 (2%), by 300,000 times, and over ten times lower in 2.", "DFT refines only the potential's lowest saddle for a stage, unless that fails. "], "molecules": {"NbHCp2": {"spin": "triplet", "other_spins_over_it_kJ_mol": {"singlet, as one determinant that mixes spins (⟨S²⟩ is 1.00 in ωB97M-V), so the pure spin's gap can be twice this": {"ωB97M-V": 26.4, "PW6B95-D3(BJ)": 23.9, "PBE0-D3(BJ)": 23.8, "r²SCAN-D4": 21.6}}, "charges_e": ["Nb +0.39"], "dipole_D": 1.77, "symmetry_number": 2}, "N2O": {"spin": "singlet", "reacting_bonds": ["N–O 1.18 Å, order 1.74"], "charges_e": ["N +0.22"], "dipole_D": 0.16, "symmetry_number": 1}, "NbH(O)Cp2": {"spin": "singlet", "reacting_bonds": ["Nb–O 1.72 Å, order 2.11"], "charges_e": ["Nb +0.64"], "dipole_D": 3.45, "symmetry_number": 1}, "N2": {"spin": "singlet", "dipole_D": 0.0, "symmetry_number": 2}}, "reaction_enthalpy_at_298_K_kJ_mol": {"ωB97M-V": -416.6, "PW6B95-D3(BJ)": -401.0, "PBE0-D3(BJ)": -370.6, "r²SCAN-D4": -391.6, "range": "46.0 kJ/mol, 12% of their mean size", "signs": "agree"}, "of_which_zero_point_kJ_mol": -1.5, "ωB97M-V_reaction_free_energy_at_1_bar_kJ_mol": {"100 °C": -415.1, "200 °C": -414.7, "300 °C": -414.4, "400 °C": -414.0}, "paths": [{"whole_spin": "singlet", "tries": 744, "path": "The lowest that one search found. A lower one may exist.", "another_search": "Those tries were in two searches, and the other's path is 5.7 powers of ten slower at 300 °C in ωB97M-V.", "stages": [{"saddle_between": "the reactants' complex and the products' complex, by descents in DFT", "imaginary_mode_cm-1": "725i", "enthalpy_over_the_free_reactants_at_298_K_kJ_mol": {"ωB97M-V": -53.9, "PW6B95-D3(BJ)": -56.6, "PBE0-D3(BJ)": -39.5, "r²SCAN-D4": -75.5, "range": "36.0 kJ/mol, 64% of their mean size", "signs": "agree"}, "of_which_zero_point_kJ_mol": 3.5, "entropy_at_298_K_J_mol_K": -166.4, "parting": ["N–O 1.75 Å, order 0.54"], "forming": ["Nb–O 1.94 Å, order 1.25"], "other_bonds_between_the_two": ["Nb–N 2.26 Å, order 0.48", "Nb–N 2.63 Å, order 0.17"], "charge_on_the_first_reactants_atoms_e": 0.66, "structure_Å": "Nb 0.00 0.00 0.00; C 0.98 -0.59 2.13; H 1.28 -1.61 2.36; C -0.27 0.00 2.42; H -1.12 -0.48 2.90; C -0.21 1.36 2.01; H -1.02 2.08 2.08; C 1.06 1.61 1.45; H 1.39 2.53 0.99; C 1.81 0.40 1.51; H 2.85 0.28 1.22; C -1.81 -1.39 -0.85; H -2.81 -0.96 -0.92; C -1.29 -2.08 0.27; H -1.82 -2.30 1.19; C 0.06 -2.42 -0.03; H 0.74 -2.98 0.60; C 0.36 -1.94 -1.35; H 1.29 -2.10 -1.89; C -0.81 -1.30 -1.84; H -0.89 -0.78 -2.79; H 1.59 -0.23 -0.63; N -1.79 1.36 -0.29; N -1.29 2.02 -1.10; O 0.31 1.36 -1.35"}]}, {"whole_spin": "triplet", "tries": 816, "path": "The lowest found. A lower one may exist.", "stages": [{"saddle_between": "the reactants' complex and the products' complex, by descents on the potential, whose saddle is like this one", "imaginary_mode_cm-1": "593i", "enthalpy_over_the_free_reactants_at_298_K_kJ_mol": {"ωB97M-V": -41.5, "PW6B95-D3(BJ)": -32.4, "PBE0-D3(BJ)": -21.8, "r²SCAN-D4": -39.4, "range": "19.7 kJ/mol, 58% of their mean size", "signs": "agree"}, "of_which_zero_point_kJ_mol": -3.0, "entropy_at_298_K_J_mol_K": -146.6, "parting": ["N–O 1.56 Å, order 0.69"], "forming": ["Nb–O 2.07 Å, order 0.74"], "charge_on_the_first_reactants_atoms_e": 0.38, "spin_on_them": 0.99, "structure_Å": "Nb 0.00 0.00 0.00; C 0.21 -0.37 2.33; H 0.06 -1.36 2.76; C -0.80 0.62 2.15; H -1.85 0.52 2.39; C -0.17 1.78 1.61; H -0.66 2.72 1.37; C 1.21 1.50 1.46; H 1.94 2.16 1.01; C 1.45 0.17 1.90; H 2.42 -0.34 1.91; C -1.59 -0.86 -1.59; H -2.18 -0.20 -2.21; C -1.93 -1.34 -0.30; H -2.85 -1.11 0.25; C -0.88 -2.20 0.14; H -0.86 -2.75 1.08; C 0.12 -2.23 -0.87; H 1.05 -2.79 -0.84; C -0.33 -1.41 -1.94; H 0.24 -1.18 -2.84; H -0.93 1.31 -0.66; N 2.98 -0.75 -0.79; N 2.73 0.16 -1.42; O 1.33 0.85 -1.34"}], "lowest_complexes_found": [{"what": "the products' complex", "enthalpy_over_the_free_reactants_at_298_K_kJ_mol": {"ωB97M-V": -172.6, "PW6B95-D3(BJ)": -164.3, "PBE0-D3(BJ)": -139.2, "r²SCAN-D4": -152.1, "range": "33.4 kJ/mol, 21% of their mean size", "signs": "agree"}, "entropy_at_298_K_J_mol_K": -102.8, "parting": ["N–O 3.33 Å, order 0.00"], "forming": ["Nb–O 2.01 Å, order 0.95"], "charge_on_the_first_reactants_atoms_e": 0.31, "spin_on_them": 0.99}, {"what": "the reactants' complex", "enthalpy_over_the_free_reactants_at_298_K_kJ_mol": {"signs": "agree"}, "entropy_at_298_K_J_mol_K": -146.5, "parting": ["N–O 1.38 Å, order 0.95"], "forming": ["Nb–O 2.09 Å, order 0.64"], "charge_on_the_first_reactants_atoms_e": 0.41, "spin_on_them": 1.0}]}], "rates": {"whole_spin": "singlet", "°C": [100, 200, 300, 400], "log10_rate_constant_cm3_per_molecule_and_s": {"ωB97M-V": [-9.4, -9.5, -10.0, -10.5], "PW6B95-D3(BJ)": [-9.4, -9.5, -9.8, -10.3], "PBE0-D3(BJ)": [-9.8, -10.6, -11.2, -11.6], "r²SCAN-D4": [-9.4, -9.4, -9.4, -9.4], "range": [0.4, 1.2, 1.8, 2.2]}, "ωB97M-V_log10_chance_per_collision": [0.0, -0.1, -0.6, -1.2], "ωB97M-V_limited_at_300_°C_by": "a saddle", "ωB97M-V_tunnelling_factor_at_the_highest_saddle": [1.0, 1.0, 1.0, 1.0]}, "doubts": ["N2O's saddles are easily missed. In 49 such reactions of carbonyls, half as many tries again raised three rates (6%) by two to six powers of ten, so a far faster path may exist.", "Some of these results are doubtful; see the notes after them."], "notes_on_the_results": {"doubts": ["The rate is the singlet path's, which the reactants in their lowest spins can reach only by a change of spin. That crossing wasn't calculated, and can make it far slower.", "Only one of the two searches found the lowest saddle, and it found no other near it. So this pair's saddles are easily missed, and a far lower one may exist.", "Its highest saddle lies below the free reactants in electronic energy, where transition-state theory overstates the rate. No barrier was sought on the way into the complex before it."]}, "run_times": ["search over shapes, conformers and spins, with the learned potential OrbMol-v2, 4 runs (2 to 23 atoms): 12 to 306 s each on 4 vCPUs (AMD EPYC, Intel Xeon).", "ωB97X-D3(BJ) relaxations and vibrations, and single points in four functionals, in PySCF, 2 runs (22 to 23 atoms): 2,441 to 5,531 s each on 8 vCPUs (AMD EPYC).", "ωB97X-D3(BJ) relaxations and vibrations, and single points in four functionals, in PySCF, 2 runs (2 to 3 atoms): 9 to 39 s each on 4 vCPUs (AMD EPYC).", "search for a reaction's path, with the learned potential OrbMol-v2, 6 runs (25 atoms): 1,655 to 3,334 s each on 16 vCPUs (AMD EPYC, Intel Xeon).", "ωB97X-D3(BJ) saddle search and vibrations, and single points in four functionals, in PySCF, 3 runs (25 atoms): 2,773 to 5,173 s each on 16 vCPUs (AMD EPYC).", "ωB97X-D3(BJ) relaxation of a complex, its vibrations, and single points in four functionals, in PySCF, 2 runs (25 atoms): 3,737 to 5,800 s each on 16 vCPUs (AMD EPYC)."]}